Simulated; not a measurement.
{"formula": "Ca2NbO3N", "space_group": "Cmc2_1", "property": "band gap", "method": {"name": "HSE06, without phonons or spin–orbit coupling, but for the values that name the coupling", "program": "dft"}, "notes": ["HSE06's band edges were sought on its k-mesh, at points where the ground state's bands lie at or near their edges, and where its own levels pointed to a narrower gap. So a place that symmetry doesn't fix is usually taken from those bands, and is only rough.", "Coordinates of k are in the reciprocal axes of the conventional cell."], "structure": {"cell": {"a": 11.104, "b": 6.1, "c": 5.836}, "sites": [["Ca", "8b", 0.148, 0.155, 0], ["Nb", "4a", 0, 0.3088, 0.4592], ["O", "4a", 0, 0.08, 0.7026], ["O", "8b", 0.1695, 0.2167, 0.398], ["N", "4a", 0, 0.4299, 0.1207]], "relaxed_in": "r²SCAN", "starting_structure": "a guess, made by putting other elements into another crystal's structure, and relaxing or resizing it with learned potentials"}, "values": {"band_gap_eV": 4.37, "gap_type": "indirect", "valence_top_at": "zone-boundary point k = (1, 0, 0)", "conduction_bottom_at": "near k = (0, 0.65, 0)", "least_direct_gap_eV": 4.46, "least_direct_gap_at": "near k = (1, 0.33, 0)", "band_gap_with_spin_orbit_eV": 4.32}, "ground_state": {"method": "r²SCAN", "program": "dft", "energy_above_hull_meV_per_atom": 2, "band_gap_eV": 3.54, "magnetic_order": "none"}, "notes_on_the_results": {"notes": ["The gap with spin–orbit coupling is HSE06's, less the 0.05 eV that the coupling takes from the gap in r²SCAN on this structure."], "on_the_method": {"known_error": "In our tests on 35 oxides of early transition metals to which it gave over 4 eV, HSE06's gap was always wider than the measured one, mostly an edge of absorption, by 1.0 eV on average."}}, "run_times": {"this_property": ["HSE06 single point with band energies (14 atoms, 36 k-points, bands at 5 k-points): 20 s on 16 vCPUs (AMD EPYC).", "r²SCAN+SOC single point with band energies (14 atoms, 48 k-points, with a search for the band edges over many further k-points): 65 s on 16 vCPUs (AMD EPYC).", "Together these used 23 vCPU-minutes.", "Of these, the runs added for a study of the band edges with spin–orbit coupling (methods run: r²SCAN+SOC) used 17 vCPU-minutes.", "A calculation may also rest on runs that weren't added for it."]}}